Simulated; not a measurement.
{"formula": "Sn5F12", "space_group": "P2_1/c", "property": "elastic stiffness", "method": {"name": "r²SCAN, from the stresses under strains of about 1% with the atoms relaxed, at 0 K", "program": "dft", "known_error": "In our tests of r²SCAN on semiconductors and insulators without moments, the bulk modulus was typically 6% from the measured one (167 crystals), and the shear modulus 4%, mostly too high (57)."}, "notes": ["The constants are the independent ones, in Voigt's notation, with x along a and y in the plane of a and b.", "The first three moduli are a polycrystal's, as Hill's means of Reuss's and Voigt's bounds, and they give the sound speeds and the Debye temperature. The hydrostatic bulk modulus is a single crystal's, in the limit of zero pressure. The minimum conductivity is Cahill's estimate of what vibrations alone would carry in the same solid fully disordered, at high temperature, and isn't the crystal's.", "An elastically stable crystal can still have unstable vibrations.", "The values leave out spin–orbit coupling.", "The remaining notes are on the crystal's structure and ground state.", "The gap of a halide in r²SCAN is typically 25 to 35% too narrow, by our tests."], "structure": {"cell": {"a": 8.947, "b": 7.901, "c": 8.061, "beta": 95.1}, "sites": [["Sn", "2a", 0, 0, 0], ["Sn", "4e", 0.2017, 0.0561, 0.5977], ["Sn", "4e", 0.4096, 0.6285, 0.6722], ["F", "4e", 0.0613, 0.1352, 0.1958], ["F", "4e", 0.1407, 0.6805, 0.5892], ["F", "4e", 0.1709, 0.0984, 0.8884], ["F", "4e", 0.3384, 0.555, 0.8995], ["F", "4e", 0.3546, 0.6175, 0.2352], ["F", "4e", 0.3892, 0.2109, 0.6612]], "relaxed_in": "r²SCAN", "starting_structure": "a guess, made by putting other elements into another crystal's structure, and relaxing or resizing it with learned potentials"}, "values": {"bulk_modulus_GPa": 11.9, "shear_modulus_GPa": 10.6, "young_modulus_GPa": 24.5, "poisson_ratio": 0.16, "elastically_stable": true, "elastic_constants_GPa": {"C11": 38.9, "C12": 7.6, "C13": 4.9, "C22": 27.2, "C23": 4.9, "C33": 17.8, "C44": 9.8, "C55": 13.4, "C66": 14.0, "C15": 14.0, "C25": 3.7, "C35": -0.4, "C46": 1.5}, "density_g_per_cm3": 4.81, "hydrostatic_bulk_modulus_GPa": 10.5, "bulk_modulus_bounds_GPa": [10.5, 13.2], "shear_modulus_bounds_GPa": [9.3, 11.9], "universal_anisotropy_index": 1.6, "bulk_over_shear_modulus": 1.12, "young_moduli_along_x_y_z_GPa": [22.5, 24.5, 15.9], "linear_compressibilities_along_x_y_z_per_TPa": [28.3, 26.4, 40.3], "longitudinal_sound_speed_km_per_s": 2.33, "transverse_sound_speed_km_per_s": 1.49, "mean_sound_speed_km_per_s": 1.63, "debye_temperature_K": 190, "minimum_lattice_thermal_conductivity_W_per_m_K": 0.45}, "ground_state": {"method": "r²SCAN", "program": "dft", "energy_above_hull_meV_per_atom": 8, "magnetic_order": "none"}, "run_times": {"this_property": ["r²SCAN relaxation in a fixed cell for the elastic constants, 9 runs (34 atoms, 36 k-points): from 22 s (1 step) to 1.7 min (8 steps) on 16 vCPUs, summing to 10 min."]}}